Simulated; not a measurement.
{"subject": "Segregation of La in place of Hf, at charge -1, to the (-111) twin boundary of HfO2 (monoclinic)", "series": ["Guests in place of Hf at the (-111) twin boundary of HfO2 (monoclinic), in which the guest or its charge changes", "La in place of Hf, at charge -1, at the grain boundaries of HfO2 (monoclinic), in which the boundary changes"], "method": "Plane-wave PAW r²SCAN, at a cutoff of 540 eV, with no spin–orbit coupling, zero-point energy or entropy. The periodic cell has 360 sites and one guest for every 1.32 nm² of the boundary, 11.9 Å from its images. Its size is fixed, and its second boundary is 17.0 Å away. The learned potential PET-MAD proposed forms at the boundary from 63 starts, and another from 100 more. r²SCAN relaxed 19 of those forms, mostly the likeliest to be lowest, and then 3 distortions of its lowest. The perfect crystal, in a cell of 240 sites, was searched likewise. Throughout, the perfect crystal included, the guest replaces one Hf atom. It may prefer another sort of site, which isn't compared here. A guest beside a vacancy wasn't tried, and a large one may lie lower there. Relaxations ran to 0.015 eV/Å, looser than the program's default, on 2 k-points with a Gaussian smearing of 0.01 eV. Each energy is a single point, with a search for lower electronic states, extrapolated to no smearing. The other cells' meshes are about as dense. The other methods are such single points on r²SCAN's lowest structures, scaled to their own volume of HfO2: HSE06 (510 eV, lengths × 1), DD-PBE0 (510 eV, lengths × 1.001) and PBEsol (510 eV, lengths × 0.9974). DD-PBE0 is the dielectric-dependent hybrid, with 22.0% of exact exchange, from r²SCAN's ε∞ of the crystal. The hybrids' search is the program's lighter one, without its test of stability. The cell's charge is fixed, on a uniform background. No energy or level is corrected for its images, whose effect only partly cancels between sites, and the boundary has no space charge of its own. Levels are one-electron energies, averaged over the k-points and counted from the perfect crystal's valence edge in the same method. Up to four near the gap are listed, if they lie in it or have a fifth of their weight near the guest. Neighbours are an element's atoms up to 1.25 times as far as its nearest. A segregation energy is a form's energy less that of the guest's lowest form in the perfect crystal, so a negative one means that the boundary binds it. For that, the perfect crystal's form was copied to places in the middle of a grain of the same cell and relaxed there, and their mean is the zero. The other methods take one copy, and are corrected by how far that lies from the mean in r²SCAN. Whether the guest would dissolve or precipitate isn't tested.", "known_errors": "In our tests on 5 cases in oxides, twice the area moved the lowest segregation energy by 0.07 eV on average (12% of the mean size, and at most 0.29 eV). Harder searches on other potentials found a form over 0.05 eV lower, in the bulk or at the boundary, in none of 12 random cases.", "lab_check": "Our segregation energies in oxides have no lab check, as we found no usable measurement.", "clean_boundary": {"method": "r²SCAN", "crystal": "monoclinic", "disorientation_deg": 105.09, "energy_J_m2": 0.937, "excess_volume_A": -0.03, "work_of_separation_J_m2": 1.58, "roomiest_hole_radius_A": 2.1, "roomiest_hole_radius_in_the_bulk_A": 2.03, "repeat_in_coincidence_cells": 1, "found_by": "A search of 1,698 trials on interatomic potentials, ranked by the learned PET-MAD, varied the grains' slide, the boundary's number of atoms and its repeat, at the crystal's composition. r²SCAN relaxed the lowest candidates, and this is the lowest of those that ended soundly, or the simplest that ties with it.", "electron's_potential_in_the_upper_grain_over_the_lower_eV": 0.12}, "gap_of_the_perfect_crystal_eV": {"r²SCAN": 4.59, "HSE06": 5.68, "DD-PBE0": 6.15, "PBEsol": 4.0}, "doubts": ["Some of these results are doubtful; see the notes after them."], "in_the_perfect_crystal": [{"form": "in place of Hf", "r²SCAN": {"site_without_the_guest": {"neighbours": "7 O at a mean 2.15 Å", "Voronoi_volume_A3": 9.2}, "guest_to_neighbours_A": {"O": [2.24, 2.26, 2.32, 2.4, 2.43, 2.44, 2.45]}, "guest_Voronoi_volume_A3": 12.3, "largest_move_of_the_host_A": 0.29, "guest_Bader_charge_e": 2.14, "levels": [{"eV": -0.04, "filling": 1.0, "share_on_the_guest": 0.01, "share_within_3.2_A": 0.21}, {"eV": -0.01, "filling": 1.0, "share_on_the_guest": 0.02, "share_within_3.2_A": 0.32}]}}], "in_a_grains_middle": [{"form": "in place of Hf", "r²SCAN": {"site_without_the_guest": {"neighbours": "7 O at a mean 2.15 Å", "Voronoi_volume_A3": 9.2}, "guest_to_neighbours_A": {"O": [2.24, 2.29, 2.32, 2.41, 2.43, 2.44, 2.44]}, "guest_Voronoi_volume_A3": 12.4, "largest_move_of_the_host_A": 0.32, "guest_Bader_charge_e": 2.14, "levels": [{"eV": 0.11, "filling": 1.0, "share_on_the_guest": 0.0, "share_within_3.2_A": 0.07}, {"eV": 0.14, "filling": 1.0, "share_on_the_guest": 0.0, "share_within_3.2_A": 0.01}, {"eV": 0.17, "filling": 1.0, "share_on_the_guest": 0.02, "share_within_3.2_A": 0.23}], "copies_from_their_mean_eV": [-0.04, -0.04, 0.04, 0.04]}, "HSE06": {"levels": [{"eV": 0.11, "filling": 1.0, "share_on_the_guest": 0.0, "share_within_3.2_A": 0.07}, {"eV": 0.13, "filling": 1.0, "share_on_the_guest": 0.0, "share_within_3.2_A": 0.01}, {"eV": 0.16, "filling": 1.0, "share_on_the_guest": 0.02, "share_within_3.2_A": 0.22}]}}], "at_the_boundary": [{"form": "in place of Hf, 1.0 Å from the plane", "such_places_per_nm2": 2.28, "r²SCAN": {"site_without_the_guest": {"neighbours": "7 O at a mean 2.16 Å", "Voronoi_volume_A3": 9.7}, "guest_to_neighbours_A": {"O": [2.34, 2.34, 2.38, 2.41, 2.42, 2.44, 2.45]}, "guest_Voronoi_volume_A3": 12.9, "largest_move_of_the_host_A": 0.79, "guest_Bader_charge_e": 2.14, "levels": [{"eV": 0.12, "filling": 1.0, "share_on_the_guest": 0.0, "share_within_3.2_A": 0.09}, {"eV": 0.19, "filling": 1.0, "share_on_the_guest": 0.0, "share_within_3.2_A": 0.16}, {"eV": 0.26, "filling": 1.0, "share_on_the_guest": 0.01, "share_within_3.2_A": 0.26}], "segregation_energy_eV": -1.26}, "HSE06": {"levels": [{"eV": 0.13, "filling": 1.0, "share_on_the_guest": 0.0, "share_within_3.2_A": 0.1}, {"eV": 0.19, "filling": 1.0, "share_on_the_guest": 0.0, "share_within_3.2_A": 0.16}, {"eV": 0.27, "filling": 1.0, "share_on_the_guest": 0.01, "share_within_3.2_A": 0.26}]}}, {"form": "in place of Hf, 0.8 Å from the plane", "such_places_per_nm2": 2.28, "r²SCAN": {"site_without_the_guest": {"neighbours": "7 O at a mean 2.16 Å", "Voronoi_volume_A3": 9.4}, "guest_off_that_site_A": 0.46, "guest_to_neighbours_A": {"O": [2.23, 2.37, 2.38, 2.41, 2.42, 2.45, 2.75]}, "guest_Voronoi_volume_A3": 13.4, "largest_move_of_the_host_A": 0.74, "guest_Bader_charge_e": 2.14, "levels": [{"eV": 0.16, "filling": 1.0, "share_on_the_guest": 0.01, "share_within_3.2_A": 0.12}, {"eV": 0.21, "filling": 1.0, "share_on_the_guest": 0.01, "share_within_3.2_A": 0.2}, {"eV": 0.3, "filling": 1.0, "share_on_the_guest": 0.01, "share_within_3.2_A": 0.33}], "segregation_energy_eV": -1.08}}, {"form": "in place of Hf, 2.0 Å from the plane", "such_places_per_nm2": 2.28, "r²SCAN": {"site_without_the_guest": {"neighbours": "7 O at a mean 2.16 Å", "Voronoi_volume_A3": 9.5}, "guest_to_neighbours_A": {"O": [2.26, 2.32, 2.42, 2.42, 2.46, 2.46, 2.47]}, "guest_Voronoi_volume_A3": 12.8, "largest_move_of_the_host_A": 0.46, "guest_Bader_charge_e": 2.16, "levels": [{"eV": 0.18, "filling": 1.0, "share_on_the_guest": 0.02, "share_within_3.2_A": 0.24}, {"eV": 0.22, "filling": 1.0, "share_on_the_guest": 0.02, "share_within_3.2_A": 0.24}, {"eV": 0.28, "filling": 1.0, "share_on_the_guest": 0.01, "share_within_3.2_A": 0.3}, {"eV": 0.32, "filling": 1.0, "share_on_the_guest": 0.01, "share_within_3.2_A": 0.22}], "segregation_energy_eV": -0.81}}, {"form": "in place of Hf, 1.8 Å from the plane", "such_places_per_nm2": 2.28, "r²SCAN": {"site_without_the_guest": {"neighbours": "7 O at a mean 2.16 Å", "Voronoi_volume_A3": 9.5}, "guest_to_neighbours_A": {"O": [2.25, 2.36, 2.36, 2.38, 2.44, 2.48, 2.48]}, "guest_Voronoi_volume_A3": 12.9, "largest_move_of_the_host_A": 0.51, "guest_Bader_charge_e": 2.14, "levels": [{"eV": 0.19, "filling": 1.0, "share_on_the_guest": 0.01, "share_within_3.2_A": 0.09}, {"eV": 0.22, "filling": 1.0, "share_on_the_guest": 0.01, "share_within_3.2_A": 0.14}, {"eV": 0.26, "filling": 1.0, "share_on_the_guest": 0.0, "share_within_3.2_A": 0.1}, {"eV": 0.43, "filling": 1.0, "share_on_the_guest": 0.03, "share_within_3.2_A": 0.53}], "segregation_energy_eV": -0.67}}, {"form": "in place of Hf, 2.5 Å from the plane (the roomiest site)", "such_places_per_nm2": 2.28, "r²SCAN": {"site_without_the_guest": {"neighbours": "6 O at a mean 2.11 Å", "Voronoi_volume_A3": 9.8}, "guest_to_neighbours_A": {"O": [2.23, 2.31, 2.38, 2.4, 2.42, 2.42, 2.68]}, "guest_Voronoi_volume_A3": 13.2, "largest_move_of_the_host_A": 0.37, "guest_Bader_charge_e": 2.12, "levels": [{"eV": 0.16, "filling": 1.0, "share_on_the_guest": 0.01, "share_within_3.2_A": 0.14}, {"eV": 0.19, "filling": 1.0, "share_on_the_guest": 0.01, "share_within_3.2_A": 0.2}, {"eV": 0.25, "filling": 1.0, "share_on_the_guest": 0.0, "share_within_3.2_A": 0.13}, {"eV": 0.46, "filling": 1.0, "share_on_the_guest": 0.03, "share_within_3.2_A": 0.37}], "segregation_energy_eV": -0.67}}, {"form": "in place of Hf, 0.6 Å from the plane", "such_places_per_nm2": 2.28, "r²SCAN": {"site_without_the_guest": {"neighbours": "7 O at a mean 2.15 Å", "Voronoi_volume_A3": 9.5}, "guest_to_neighbours_A": {"O": [2.23, 2.34, 2.34, 2.38, 2.38, 2.46, 2.51]}, "guest_Voronoi_volume_A3": 12.8, "largest_move_of_the_host_A": 0.3, "guest_Bader_charge_e": 2.14, "levels": [{"eV": 0.25, "filling": 1.0, "share_on_the_guest": 0.01, "share_within_3.2_A": 0.17}, {"eV": 0.3, "filling": 1.0, "share_on_the_guest": 0.01, "share_within_3.2_A": 0.26}, {"eV": 0.34, "filling": 1.0, "share_on_the_guest": 0.01, "share_within_3.2_A": 0.27}, {"eV": 0.42, "filling": 1.0, "share_on_the_guest": 0.04, "share_within_3.2_A": 0.58}], "segregation_energy_eV": -0.26}}, {"form": "in place of Hf, 1.3 Å from the plane (the tightest site)", "such_places_per_nm2": 2.28, "r²SCAN": {"site_without_the_guest": {"neighbours": "7 O at a mean 2.14 Å", "Voronoi_volume_A3": 9.2}, "guest_to_neighbours_A": {"O": [2.2, 2.32, 2.32, 2.4, 2.4, 2.45, 2.51]}, "guest_Voronoi_volume_A3": 12.6, "largest_move_of_the_host_A": 0.86, "guest_Bader_charge_e": 2.12, "levels": [{"eV": 0.17, "filling": 1.0, "share_on_the_guest": 0.02, "share_within_3.2_A": 0.34}, {"eV": 0.2, "filling": 1.0, "share_on_the_guest": 0.02, "share_within_3.2_A": 0.38}, {"eV": 0.25, "filling": 1.0, "share_on_the_guest": 0.01, "share_within_3.2_A": 0.12}, {"eV": 0.35, "filling": 1.0, "share_on_the_guest": 0.03, "share_within_3.2_A": 0.52}], "segregation_energy_eV": 0.16}}], "lowest_form": {"segregation_energy_eV": {"r²SCAN": -1.26, "HSE06": -1.23, "DD-PBE0": -1.23, "PBEsol": -1.11}, "agreement": "The methods agree on the sign. In r²SCAN, HSE06, DD-PBE0 and PBEsol the boundary binds the guest. They span 0.15 eV, or 12% of the largest."}, "structure": {"about": "The lowest form at the boundary, relaxed in r²SCAN, in Å, from the guest outwards. The boundary is normal to z.", "cell": [[10.233, -6.527, 0.0], [9.952, 6.527, 0.0], [3.035, 1.275, 31.442]], "atoms": "La 0.00 0.00 0.00; O 2.03 1.04 -0.49; O 0.47 -1.02 -2.06; O 1.76 -1.48 0.61; O -1.79 -1.45 -0.70; O -0.16 -0.28 2.40; O -2.13 1.03 0.60; O 0.20 2.25 0.95; O -1.18 1.12 -2.60; Hf -1.44 -1.06 -2.86; Hf -3.38 -0.32 -0.05; Hf 3.41 -0.39 -0.08; Hf 0.00 1.77 3.04; Hf 1.80 -1.18 2.80; Hf 1.75 3.06 -0.28; Hf -1.74 3.06 0.41; O 1.99 0.90 2.80; O -0.24 -3.37 1.26; O -3.01 -1.15 1.87; Hf -1.47 -3.57 -0.38; O -0.32 3.87 -0.90; O 0.45 -3.81 -1.15; Hf 1.81 -3.60 0.31; O 3.36 -0.24 -2.26; Hf -1.72 -1.18 3.48; O -3.37 -0.13 -2.30; Hf 1.77 -1.02 -3.54; O -3.03 2.76 -1.09; Hf -0.01 2.61 -3.37; O 1.56 1.15 -3.82; O 3.78 -1.05 1.89; O -1.36 -3.21 -2.63; O -1.55 3.21 2.57; O -1.98 1.01 3.79; O 1.75 3.28 -2.50; O 3.02 3.15 1.30; O 0.28 -2.11 4.04; O -0.22 -0.99 -4.48; O 1.98 -3.36 2.52; O 3.24 -3.25 -1.23; Hf -3.23 1.95 -2.98; O 3.72 2.85 -1.15; O 4.85 0.95 0.35; O 1.29 3.31 3.47; O 1.56 -3.06 -3.59; Hf 3.49 1.93 -2.99; O -4.92 0.98 -0.52; O -3.49 -3.45 -1.25; O -1.93 -3.22 3.48; O -3.80 3.21 1.32; Hf 0.02 -4.07 3.21; Hf 3.24 2.45 3.22; O 0.22 1.29 5.04; O -1.92 3.48 -3.47; O -5.14 -1.38 0.58; Hf -3.50 2.45 3.22; O -2.97 -4.40 0.96; O -3.00 -1.91 -4.08; O 5.20 -1.37 -0.59; O 3.05 -1.22 4.38; O 1.81 5.18 -0.59; Hf 0.28 -4.59 -3.06; O -4.75 0.88 2.80; O -2.01 5.17 0.69; O 0.20 5.40 1.85; Hf -4.95 -1.19 2.79; Hf -4.98 3.02 -0.34; O -3.69 -1.22 4.38; Hf 5.05 2.98 0.31; O 3.77 -1.91 -4.09; O -0.19 2.30 -5.42; O -1.50 -0.97 5.63; Hf -0.15 5.96 -0.14; O -2.95 1.45 -5.02; Hf -3.26 -3.92 -3.28; Hf 5.31 -1.04 -2.80; O 2.02 -0.80 -5.70; Hf -4.97 -0.99 -3.51; Hf 3.49 -3.90 -3.27; O 4.77 1.02 3.79; O 0.26 4.63 -4.09; Hf 5.01 -1.17 3.47; O 5.41 1.05 -2.88; Hf -1.74 1.22 5.92; Hf -1.75 5.38 2.83; Hf 1.82 1.39 -5.96; O -4.84 3.32 -2.57; O 3.73 1.49 -5.06; Hf 1.50 5.34 3.45; O -5.18 1.18 -3.83; O 3.01 2.13 5.41; O -6.23 -0.75 -1.95; Hf 0.05 -1.54 -6.42; O 5.21 3.18 2.52; Hf 0.01 -2.39 6.18; Hf -6.69 0.04 0.07; O 4.77 -3.22 3.49; O 1.30 -0.84 6.55; Hf -1.73 5.53 -3.48; Hf 6.80 0.05 0.08; O -1.68 -5.38 -3.83; O 1.55 -5.53 3.76; Hf 1.50 1.20 6.62; O -0.44 5.30 4.38; O 6.52 -0.25 2.24; O -3.72 2.13 5.41; O -1.91 -0.66 -6.61; O -6.52 2.11 0.94; O -1.24 -3.09 -6.08; O 3.48 4.47 4.01; O -5.20 -3.04 -3.52; O -0.20 -4.42 5.41; Hf -1.71 1.37 -6.64; O -1.54 3.26 6.01; O 1.98 -3.28 6.01; O 0.51 -5.07 -5.08; O 0.28 0.50 -7.18; O -6.92 -0.30 2.19; O 1.98 3.43 -6.09; Hf -3.20 -2.20 -6.22; Hf 3.26 -1.73 6.36; O -4.72 -0.79 -5.67; Hf -3.47 -1.73 6.35; Hf 3.54 -2.21 -6.22; O 7.22 -0.75 -1.91; Hf -6.73 1.77 3.03; Hf 0.03 4.35 -6.22; Hf 6.73 1.78 3.05; O -0.45 1.15 7.52; O 3.32 -4.23 -5.45; O -3.42 -4.23 -5.45; O 1.56 -2.96 -6.98; O 5.23 -0.97 5.65; O 1.26 3.39 6.93; Hf -4.93 1.40 -5.94; Hf 4.99 1.22 5.93; O -3.25 0.29 7.14; O -1.96 -3.14 6.92; O 3.48 0.29 7.15; Hf -0.24 4.80 6.36; O 6.56 -1.11 -4.40; Hf -1.43 -5.13 -5.96; O -1.93 3.57 -6.96; O 1.73 5.55 5.62; Hf 3.23 4.15 6.18; Hf 1.77 -5.32 5.91; O 4.84 -0.65 -6.55; O -1.49 5.73 -5.66; Hf -3.50 4.15 6.19; O 3.09 1.29 -7.56; O -6.92 -1.09 -4.42; O 6.97 -2.05 4.03; O -6.51 1.24 5.03; Hf 5.02 1.38 -6.64; O -4.73 3.43 -6.09; O -3.63 1.29 -7.54; Hf -5.23 1.20 6.61; O -7.99 1.07 -2.85; O -5.42 -0.84 6.56; O 5.19 3.26 6.00; Hf 1.80 -5.14 -6.65; Hf -8.14 -1.02 -2.80; O 8.61 0.90 -0.43; O 0.21 -2.88 8.18; O 6.95 1.26 5.04; O -8.64 0.87 0.29; O -0.18 -1.81 -8.61; O 4.76 -3.14 6.93; O 1.73 1.42 8.78; O -1.46 1.61 -8.81; O 0.24 3.89 -8.22; O -2.98 -2.65 -8.22; O -5.17 -2.95 -6.97; O -0.14 -5.23 -7.56; O 8.71 0.90 2.86; O -1.52 -0.89 9.10; O 3.02 -2.05 8.54; Hf 0.05 0.21 -9.36; Hf -6.68 -1.54 -6.40; O 3.75 -2.63 -8.22; Hf 6.79 -1.54 -6.39; O 2.00 -0.69 -9.24; Hf -0.24 0.66 9.49; O -3.71 -2.05 8.54; O -3.30 3.65 8.18; O 3.43 3.65 8.18; O -6.44 0.48 -7.18; O -0.49 4.48 8.54; Hf 1.81 -2.72 -9.11; Hf -1.73 -2.93 9.08; Hf 3.25 -0.02 9.30; O 6.28 1.16 7.52; Hf 1.49 3.60 9.09; Hf -3.48 -0.03 9.30; O 1.35 1.76 -9.70; Hf -1.69 3.80 -9.11; O 7.02 0.47 -7.18; O -2.21 1.53 9.69; O 1.27 -0.76 10.01; Hf 3.30 0.86 -9.55; Hf -3.43 0.87 -9.54; O -5.00 1.42 8.77; Hf 1.50 -2.95 9.74; O 2.05 -4.92 -8.81; O -1.92 -0.54 -10.11; Hf -1.69 -2.74 -9.80; O -10.08 -0.16 -2.29; O 5.27 1.61 -8.80; O -4.72 -0.69 -9.23; O 8.03 -0.84 6.56; O -7.18 1.15 7.51; O 5.21 -0.89 9.10; Hf -2.00 3.58 9.74; Hf 1.54 3.79 -9.80; Hf 8.23 1.20 6.62; O -0.03 2.68 10.32; Hf -4.92 -2.73 -9.11; Hf 5.00 -2.93 9.09; O 4.52 1.53 9.70; O 1.71 5.63 9.10; O -8.62 -0.65 -6.59; O 0.31 -3.65 -10.33; O 6.56 -1.82 -8.60; O -1.88 -4.77 -9.70; O 1.30 -5.00 9.69; O -1.50 5.84 -9.24; Hf 0.07 -5.66 -9.54; O -0.46 -2.99 10.70; O -6.90 -1.81 -8.60; O -3.20 2.88 -10.33; O 4.81 -0.54 -10.11; O -5.38 1.76 -9.69; O 3.53 2.88 -10.33; O -0.40 3.70 -10.70; Hf 5.05 -2.74 -9.80; O 0.25 -0.21 -11.37; Hf 4.73 3.58 9.74; O -5.45 -0.76 10.01; O 3.11 -2.83 -10.70; Hf -6.68 0.20 -9.35; Hf 6.49 0.66 9.49; O 3.47 -3.84 10.32; Hf 6.78 0.20 -9.35; O 2.76 3.54 10.70; O -3.62 -2.82 -10.70; O -0.46 0.33 11.64; O -3.23 -0.71 11.24; O 3.49 -0.71 11.24; Hf -6.97 0.65 9.49; O -3.97 3.54 10.70; O 3.07 0.58 -11.75; Hf 1.45 -0.56 12.17; O 8.46 1.42 8.77; O -1.44 -2.51 -11.95; O 1.74 -2.74 11.88; O -3.66 0.58 -11.75; Hf -1.67 -0.31 -12.26; O 1.66 1.50 12.26; O 10.22 0.28 7.14; O -1.48 1.72 -12.34; O 6.70 2.68 10.32; O -1.77 3.78 11.88; O -0.01 5.82 11.24; Hf -0.33 2.37 12.46; O 1.79 4.02 -11.95; O 8.00 -0.76 10.02; Hf -2.01 -0.61 12.83; Hf 1.53 -0.32 -12.95; O -6.47 -0.21 -11.36; Hf -0.18 3.25 -12.68; Hf 0.08 -3.92 -12.51; O 1.37 -2.36 -12.84; Hf -0.13 -3.57 12.67; O -0.15 -5.95 -11.76; Hf 3.30 2.61 -12.51; O 6.27 0.33 11.64; Hf -3.43 2.61 -12.51; O -2.16 1.46 12.98; Hf 5.06 -0.31 -12.26; Hf -5.28 -0.56 12.17; O 5.29 -2.51 -11.95; O -8.65 -0.54 -10.11; O 6.98 -0.22 -11.37; O -5.06 1.51 12.26; Hf 3.10 2.96 12.67; O 2.03 -4.81 -12.34; O 4.96 3.78 11.88; O 1.35 1.87 -13.24; Hf -3.63 2.96 12.67; O 0.01 -1.41 13.44; Hf 3.17 -4.16 12.45; Hf 3.32 -3.28 -12.68; O 5.25 1.72 -12.34; Hf -3.41 -3.28 -12.68; O -2.08 -2.77 13.12; Hf 9.98 -0.03 9.30; O -2.13 4.16 -12.84; O -7.18 0.33 11.64; Hf 4.72 -0.61 12.83; O 1.14 3.76 13.12; O 4.57 1.47 12.98; O -0.41 -0.40 -13.87; O -3.18 -1.23 -13.49; O 2.77 -0.41 13.66; Hf -5.20 -0.32 -12.95; O 3.55 -1.24 -13.49; O 1.34 -5.06 12.98; O -5.36 -2.36 -12.84; O -1.87 -4.66 -13.24; Hf 1.22 5.92 12.83; O 4.65 -2.77 13.12; Hf 6.40 2.37 12.45; O -3.96 -0.41 13.66; O -5.38 1.87 -13.24; Hf 8.18 -0.56 12.17; O 3.24 5.12 13.43; O -0.83 3.15 14.46; Hf -8.39 -0.31 -12.25; O 8.39 1.50 12.26; O -3.17 2.16 -14.51; O 2.68 -3.38 14.46; O 3.55 2.16 -14.51; O 6.74 -1.41 13.44; O -0.39 2.97 -14.83; O 0.33 -4.37 -14.51; O 1.80 -0.08 -15.08; O -2.08 -0.92 15.05; O 6.32 -0.40 -13.87; O 0.90 1.24 15.25; O 3.01 2.52 14.82; O -0.21 -4.01 14.82; Hf 8.26 -0.32 -12.95; O -3.71 2.52 14.82; O 3.11 -3.56 -14.83; O -7.13 -0.40 -13.87; Hf 1.59 2.08 -15.41; O -3.62 -3.56 -14.83; O -1.41 -2.41 -15.43; Hf 1.08 3.40 15.31; Hf -2.15 -3.13 15.31; O 4.65 -0.92 15.05; Hf 2.91 0.43 15.52; O -4.92 -0.08 -15.08; O 5.90 3.15 14.46; Hf -3.34 -1.54 -15.52; Hf 3.39 -1.54 -15.52; Hf -3.82 0.43 15.52; O 1.15 5.61 15.05; Hf -1.63 -4.45 -15.41; Hf 4.58 -3.13 15.31; O -5.83 1.24 15.25; Hf -5.13 2.08 -15.41; O 5.32 -2.41 -15.43; O -1.42 -6.61 -15.08; O 9.50 -0.41 13.66; O -9.91 -1.24 -13.48; O 7.63 1.24 15.25; O -8.14 -2.41 -15.43; Hf 9.64 0.43 15.52; Hf -10.06 -1.54 -15.52"}, "notes_on_the_results": {"doubts": ["The cell's two grains differ in potential. The zero is in the one at smaller z, and against the other every segregation energy would change by about -0.1 eV."]}, "run_times": ["relaxations with the learned potential PET-MAD, which propose the guest's sites, 2 runs (240 to 360 atoms): 350 to 1,315 s each on 16 vCPUs (AMD EPYC, Intel Xeon).", "r²SCAN relaxation, 3 runs (240 atoms): 153 to 183 s each on 16 vCPUs (AMD EPYC).", "drawing starts for a learned potential, 2 runs (240 to 360 atoms): 2 to 10 s each on 4 vCPUs (AMD EPYC).", "relaxations with a learned potential, and not DFT, 2 runs (240 to 360 atoms): 3 to 14 s each on one shared H100.", "r²SCAN relaxation, 15 runs (240 to 360 atoms): 16 to 37 s each on one H100.", "r²SCAN relaxation, 2 runs (240 atoms): 15 to 16 s each on one H200.", "r²SCAN single point, with a search for lower electronic states, in the DFT code, 2 runs (240 to 360 atoms): 31 to 58 s each on one H200.", "r²SCAN single point, with a search for lower electronic states, in the DFT code (240 atoms): 734 s on 16 vCPUs (AMD EPYC).", "r²SCAN relaxation, 31 runs (360 atoms): 342 to 1,776 s each on 32 vCPUs (AMD EPYC, Intel Xeon).", "r²SCAN single point, with a search for lower electronic states, in the DFT code, in which at least one calculation stopped for want of memory, 3 runs: 1,216 to 2,162 s each on 32 vCPUs (AMD EPYC, Intel Xeon).", "r²SCAN single point, with a search for lower electronic states, in the DFT code, 10 runs (360 atoms): 57 to 68 s each on one H100.", "r²SCAN single point, with a search for lower electronic states, in the DFT code (360 atoms): 1,694 s on 32 vCPUs (AMD EPYC).", "r²SCAN band edges of the perfect crystal (12 atoms): 5 s on 16 vCPUs (AMD EPYC).", "HSE06 stresses of the perfect crystal, for its lattice, in the DFT code (12 atoms): 42 s on 16 vCPUs (AMD EPYC).", "HSE06 single point, with a search for lower electronic states, in the DFT code, 3 runs (360 atoms): 197 to 204 s each on one H100.", "HSE06 band edges of the perfect crystal (12 atoms): 14 s on 16 vCPUs (AMD EPYC).", "r²SCAN electronic permittivity of the perfect crystal (12 atoms): 29 s on 16 vCPUs (AMD EPYC).", "DD-PBE0 stresses of the perfect crystal, for its lattice, in the DFT code (12 atoms): 34 s on 16 vCPUs (AMD EPYC).", "DD-PBE0 single point, with a search for lower electronic states, in the DFT code, 2 runs (360 atoms): 240 to 242 s each on one H100.", "DD-PBE0 single point, with a search for lower electronic states, in the DFT code (360 atoms): 213 s on one H200.", "DD-PBE0 band edges of the perfect crystal (12 atoms): 16 s on 16 vCPUs (AMD EPYC).", "PBEsol stresses of the perfect crystal, for its lattice, in the DFT code (12 atoms): 10 s on 16 vCPUs (AMD EPYC).", "PBEsol single point, with a search for lower electronic states, in the DFT code, 2 runs (360 atoms): 33 to 38 s each on one H100.", "PBEsol single point, with a search for lower electronic states, in the DFT code (360 atoms): 30 s on one H200.", "PBEsol band edges of the perfect crystal (12 atoms): 4 s on 16 vCPUs (AMD EPYC)."]}